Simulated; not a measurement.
{"property": "how strain changes a point defect's energies", "host": "In0.5Ga0.5As ordered in (001) planes", "formula": "InGaAs2", "defect": "C on a site of As paired with Te on a site of As", "symbol": "C_As–Te_As", "method": "Plane-wave PAW DFT, in a supercell of 256 sites with one k-point away from Γ, Gaussian smearing of 0.01 eV and no symmetry, at 0 K and without vibrations, dispersion or spin–orbit coupling. Each charge starts from its own lowest site, structure and spin, which a search of many sites, rebonded shapes and random moves had found in r²SCAN and HSE06, without strain and with an older build. HSE06 relaxed the atoms to 0.005 eV/Å without strain, and to 0.01 at each strain of the series. DD-r²SCAN and r²SCAN each moved the atoms again, without strain. Each method has its own lattice and elastic constants, and its cutoff's middle is 390 eV in HSE06, 450 eV in DD-r²SCAN and 450 eV in r²SCAN. DD-r²SCAN is a dielectric-dependent global hybrid on r²SCAN, whose 8.0% of exact exchange is the inverse of r²SCAN's optical permittivity. Each relaxed cell was searched for lower electronic states. A strained one starts from the unstrained structure and magnetic order, so another form may come lower under strain. Dipoles come from the stress less the perfect supercell's, averaged over the defect's own symmetry.", "known_error": "Against measurements, and as a share of their mean size, HSE06 missed the volumes of 12 dopants in Si, Ge, GaAs and diamond by 20% on average, the pressure shifts of 16 levels in Si, Ge, GaAs and InP by 19%, and the traceless dipoles of 6 defects in Si and diamond by 26%, with every clear sign right. Most of those levels' shifts are largely the band's own. No other host was checked, and so no oxide or nitride.", "definitions": "Strain and stress are positive in tension. The conventional cell's a lies along x and its b in the plane of x and y, and tensors are listed as xx, yy, zz, yz, xz and xy. The elastic dipole is minus the formation energy's slope in the strain, with the atoms' chemical potentials fixed. The relaxation volume is that energy's slope in the pressure, where 1 Å³ is 6.24 meV/GPa. It's the crystal's change of volume at a fixed number of sites. An atom's listed neighbours are only its nearest, and may leave out bonds that are over about a tenth longer. This ordered cell's [1 0 0] is zinc blende's [1 1 0]. Under biaxial strain the crystal is a film on the named plane with a free face, and under uniaxial stress a bar along the named direction with free sides, both by linear elasticity. Slopes are for the printed orientation under each equivalent plane or direction. The series takes at each sign the one that lowers the energy most, as if the defect could turn. The values hold only for the printed form and its copies under the host's symmetry. Any form on an unlike site or along an unlike bond wasn't strained, though it can lie close in energy and have slopes of the other sign.", "notes": [], "host_crystal": {"space_group": "P-4m2", "a_b_c_Å": {"HSE06": [4.16, 4.16, 5.926], "DD-r²SCAN": [4.144, 4.144, 5.91], "r²SCAN": [4.153, 4.153, 5.922]}, "volume_per_atom_Å3": {"HSE06": 25.64, "DD-r²SCAN": 25.38, "r²SCAN": 25.54}, "bulk_modulus_GPa": {"HSE06": 64, "DD-r²SCAN": 66, "r²SCAN": 64}, "elastic_constants_in_HSE06_GPa": {"C11": 119, "C12": 24, "C13": 47, "C33": 100, "C44": 47, "C66": 25}, "band_gap_eV": {"HSE06": 0.61, "DD-r²SCAN": 0.67, "r²SCAN": 0.3}, "gap_under_pressure_meV_per_GPa": {"HSE06": 103.9, "DD-r²SCAN": 99.5, "r²SCAN": 96.0}}, "states": [{"charge": 0, "net_spin_μB": 0, "structure_in_HSE06": {"point_group_within_0.04_Å": "m", "in_words": "One C has 2 Ga at 2.01 to 2.04 Å and 2 In at 2.23 Å, and lies on a site of As, which in the perfect crystal has 4 neighbours at a mean 2.56 Å. One Te has 2 Ga at 2.74 to 2.87 Å and 2 In at 2.83 Å, and lies on a site of As, which in the perfect crystal has 4 neighbours at a mean 2.56 Å. The host's other largest moves are Ga by 0.60 Å, In by 0.40 Å, In by 0.40 Å and Ga by 0.37 Å.", "nearest_atoms_Å": ["C 2.07 0.00 0.00", "Te -2.07 0.00 0.00", "Ga 0.51 0.00 1.26", "Ga 3.78 0.00 1.13", "In 2.03 -1.78 -1.34", "In 2.03 1.78 -1.34", "Ga -4.40 0.00 1.45", "In -2.15 -2.23 -1.75", "In -2.15 2.23 -1.75"]}, "Bader_charges_and_volumes_in_HSE06": "C -1.44 e and 18.0 Å³; Te -0.66 e and 39.8 Å³; the perfect host's As -0.83 e and 31.3 Å³; the perfect host's Ga +0.83 e and 17.1 Å³; the perfect host's In +0.84 e and 22.9 Å³", "elastic_dipole_eV": {"HSE06": [-5.8, -6.7, -7.3, 0.0, 0.1, 0.0], "DD-r²SCAN": [-5.6, -6.5, -7.1, 0.0, 0.1, 0.0], "r²SCAN": [-5.4, -6.3, -6.9, 0.0, 0.1, 0.0]}, "relaxation_volume_Å3": {"HSE06": -16.5, "DD-r²SCAN": -15.4, "r²SCAN": -15.5}, "slopes_of_the_formation_energy": {"meV_per_%_of_biaxial_strain": {"(0 0 1)": {"HSE06": 56, "DD-r²SCAN": 53, "r²SCAN": 51}}, "meV_per_%_of_strain_under_uniaxial_stress": {"[1 0 0]": {"HSE06": 23, "DD-r²SCAN": 21, "r²SCAN": 20}, "[0 1 0]": {"HSE06": 32, "DD-r²SCAN": 31, "r²SCAN": 30}}}}], "agreement_of_the_methods": "Each of the defect's volumes and slopes has 3 methods. Of the 4 that aren't close to zero, they agree on every sign, and their range is a median 9% of the largest size.", "series_in_HSE06": {"hydrostatic_pressure": {"volume_change_%": [-1.5, 0.0, 1.5], "pressure_GPa": [1.0, 0.0, -0.92], "band_gap_eV": [0.708, 0.608, 0.509], "charge_0": {"change_in_formation_energy_meV": [-101, 0, 96], "mean_distance_from_C_to_its_2_nearest_Ga_Å": [2.017, 2.025, 2.033], "mean_distance_from_Te_to_its_2_nearest_Ga_Å": [2.787, 2.806, 2.825]}}, "biaxial_strain_on_(0 0 1)": {"strain_%": [-2.0, -1.0, 0.0, 1.0, 2.0], "stress_GPa": [-2.12, -1.02, 0.0, 0.96, 1.85], "volume_change_per_unit_strain": 1.05, "band_gap_eV": [0.675, 0.645, 0.608, 0.566, 0.484], "charge_0": {"change_in_formation_energy_meV": [-120, -58, 0, 54, 104], "mean_distance_from_C_to_its_2_nearest_Ga_Å": [2.014, 2.02, 2.025, 2.03, 2.035], "mean_distance_from_Te_to_its_2_nearest_Ga_Å": [2.767, 2.786, 2.806, 2.827, 2.848]}}, "uniaxial_stress_along_[1 0 0]_unless_another_is_named": {"strain_%": [-1.0, 0.0, 1.0], "stress_GPa": [-0.99, 0.0, 0.95], "volume_change_per_unit_strain": 0.52, "band_gap_eV": [0.587, 0.608, 0.552], "charge_0": {"direction": ["[0 1 0]", null, "[1 0 0]"], "change_in_formation_energy_meV": [-33, 0, 21], "mean_distance_from_C_to_its_2_nearest_Ga_Å": [2.024, 2.025, 2.029], "mean_distance_from_Te_to_its_2_nearest_Ga_Å": [2.808, 2.806, 2.828]}}}, "run_times": ["HSE06 relaxation and search for lower states of the perfect supercell, in the DFT code (256 atoms): 104 s on one H200.", "HSE06 relaxation and search for lower states, in the DFT code (256 atoms): 118 s on one H100.", "HSE06 relaxations and searches for lower states under strain of the perfect supercell, in the DFT code, 4 runs (256 atoms): 194 to 353 s each on one H200.", "HSE06 relaxations and searches for lower states under strain, in the DFT code (256 atoms): 892 s on one H100.", "DD-r²SCAN relaxation and search for lower states of the perfect supercell, in the DFT code (256 atoms): 133 s on one H200.", "DD-r²SCAN relaxation and search for lower states, in the DFT code (256 atoms): 154 s on one H100.", "r²SCAN relaxation and search for lower states of the perfect supercell, in the DFT code (256 atoms): 312 s on 32 vCPUs (AMD EPYC).", "r²SCAN relaxation and search for lower states, in the DFT code (256 atoms): 660 s on 32 vCPUs (AMD EPYC 9755)."]}